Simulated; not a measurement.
{"film": "amorphous In–Ga–Zn oxide (In:Ga:Zn = 1:1:2)", "defect": "an added N₂ molecule", "method": "Plane-wave PAW DFT in our DFT code, at the one k-point (¼, ¼, ¼) and at the film's own fixed lattice. r²SCAN found the structures, with the middle of a smooth cutoff at 330 eV in the searches and then at 540 eV. HSE06, DD-PBE0 and HISS are single points at those structures, at 510 eV. DD-PBE0 has 1/ε∞ = 0.28 of exact exchange, by the film's calculated ε∞, and HISS is a double range-separated hybrid. An even number of electrons was relaxed without spin, and then tested for a lower magnetic state in r²SCAN, but not in the hybrids. \"HSE06, relaxed\" is no single point, but has each structure converged again in HSE06. At each charge DFT relaxed starting structures about the site. Where a first round of those gave a form of the wanted sort, with an even number of electrons, a learned potential proposed more. The lowest form of that sort was taken, which needn't be the lowest in the cell. Where hops were searched, it then settled, step by step, into any lower minimum that it reaches with its charge kept, either over less than 0.2 eV or, if that minimum is no hop away, by a way no higher than its lowest hop. The film wasn't annealed about it. Only whole, neutral N₂ was searched. The first starts lay within about 3.5 Å of the chosen O, and were followed wherever they relaxed to. No dispersion correction was added, which would lower a molecule's energy in the film. Its turning and rattling are treated as harmonic vibrations, which is crude in a wide void. A hop moves the defect by over 1.5 Å, or changes which anions are bonded to each other. It keeps its charge all the way, and in r²SCAN has a barrier back of at least 0.15 eV. Ways on which the charge leaves for a band weren't aimed at, and don't count. A hop may only cross the void that it's in, and leaving that can take several times as much, so the lowest doesn't show how mobile it is. It starts beside its cell's widest void, so the barriers to leaving that are probably higher than those between narrower places. A hop's barrier is r²SCAN's highest saddle over the start, with no zero-point energy or correction for images. Where it has several, those within 0.1 eV of that one were tested too, and some lower ones, as where its prefactor is large. Its rate adds the waiting time over any of them that lengthens the wait by a quarter or more in some method. An untested one may still be the slowest. A rate is along that one way, and counts no time in any minimum but the start. A hop's end may fall further. A single hop may be undone, so these aren't the activation energies of diffusion. Rates are from harmonic transition-state theory with quantum modes and no thermal expansion, times Skodje and Truhlar's tunnelling factor for a parabolic barrier. A prefactor is one saddle's rate divided by exp(−barrier/kT), so it includes the zero-point energy, which the barrier leaves out. Every method's rate has r²SCAN's prefactor, in which any other mode within 15 cm⁻¹ of zero counts as 15. A hop is a site's lowest of its sort in r²SCAN, even where the defect would sooner ionise. A site has no value where none of that sort was converged, and may have none where its search suggests a lower one, so those that have one needn't be typical. Nor has it one in a method in which the hop is shallow, with a filled level at its start or a counted saddle over the conduction edge or within 0.3 eV of it. Of a site's hops that end with the same sort of bonds among anions, only the lowest counts, and none does where a lower way was left unjoined. Two sites that lead to one form and hop count once. Each quantity is over the sites that have it in all the methods shown, if there are at least four, and a method that lacks over a fifth of its sites isn't shown. Any groups are by the metals about the defect's anion at the start.", "film's_making": "The film is modelled by 8 cubic, periodic and stoichiometric cells of 162 atoms, with no surface and no hydrogen of their own. A learned potential cooled each from a melt, at 30 K/ps from 1,900 to 700 K, at no pressure. Most compositions were cooled more slowly, but those like this one then tend to crystallise. r²SCAN relaxed the cells to zero pressure, though a cube keeps a shear stress of about 1 GPa, and aged them: it put a vacancy (neutral, and +2) or a proton at each O, or a hydride beside each metal atom, relaxed, undid that and relaxed again, and kept any form that was over 0.04 eV lower with no O–O or metal–metal bond. A wider search can still find lower ones. A sputtered or ALD film isn't made so, and its structure may differ.", "known_errors": {"hops": "At 14 sites of seven such defects in two compositions, r²SCAN's search was repeated with about twice the starts and paths. Two, of F and Cl in an O's place, found lower starts and hadn't ended. Of the others' 14 lowest barriers, eight stayed within 0.05 eV, and six fell, by 3 to 23%, so a lower hop is often missed. Converged again in cells four times as large, in r²SCAN at the lower cutoff, 13 barriers moved by 0.06 eV (root mean square; 4% of their mean), and one of them by about 20%. Another, which moves 26 atoms, didn't converge there. At the same structures, 94 r²SCAN barriers, none of them O₂'s, differed in VASP by 0.05 eV (root mean square; 4% of their mean), and the oxide ion's by 9%. Against the RPA at the same structures, 131 barriers of F, Cl, N₂ and the oxide ion differed by 8% in r²SCAN, 4% in HSE06, 5% in DD-PBE0 and 14% in HISS (root mean squares, over their mean of 1.3 eV). These defects' prefactors weren't tested, and nor was the harmonic approximation."}, "lab_check": {"hops": "We know of no measured barrier or rate that is surely this defect's, so these values are unchecked."}, "density_g/cm³": 5.67, "sites": "8 in 8 cells, each an O that was chosen beside its cell's widest void", "sites_at_which_a_hop_was_found,_by_charge": {"0": 8}, "the barrier of the lowest hop found at charge 0 (N₂ moves to another place), in eV": {"sites": 8, "mean": {"r²SCAN": 1.87, "HSE06": 1.97, "DD-PBE0": 1.97, "HISS": 2.04, "HSE06, relaxed": 1.96}, "standard_deviation": {"r²SCAN": 0.58, "HSE06": 0.63, "DD-PBE0": 0.63, "HISS": 0.69, "HSE06, relaxed": 0.63}, "least": {"r²SCAN": 1.04, "HSE06": 1.08, "DD-PBE0": 1.07, "HISS": 1.06, "HSE06, relaxed": 1.06}, "most": {"r²SCAN": 2.76, "HSE06": 2.88, "DD-PBE0": 2.86, "HISS": 2.85, "HSE06, relaxed": 2.86}}, "log10 of the rate per second of the lowest hop found at charge 0 (N₂ moves to another place), at 100 °C": {"sites": 8, "mean": {"r²SCAN": -12.6, "HSE06": -14.0, "DD-PBE0": -14.0, "HISS": -14.9, "HSE06, relaxed": -13.9}, "standard_deviation": {"r²SCAN": 7.9, "HSE06": 8.6, "DD-PBE0": 8.6, "HISS": 9.2, "HSE06, relaxed": 8.5}}, "log10 of the rate per second of the lowest hop found at charge 0 (N₂ moves to another place), at 250 °C": {"sites": 8, "mean": {"r²SCAN": -5.3, "HSE06": -6.3, "DD-PBE0": -6.4, "HISS": -7.0, "HSE06, relaxed": -6.3}, "standard_deviation": {"r²SCAN": 5.7, "HSE06": 6.2, "DD-PBE0": 6.2, "HISS": 6.6, "HSE06, relaxed": 6.1}}, "log10 of the rate per second of the lowest hop found at charge 0 (N₂ moves to another place), at 400 °C": {"sites": 8, "mean": {"r²SCAN": -1.3, "HSE06": -2.1, "DD-PBE0": -2.1, "HISS": -2.6, "HSE06, relaxed": -2.0}, "standard_deviation": {"r²SCAN": 4.5, "HSE06": 4.8, "DD-PBE0": 4.8, "HISS": 5.2, "HSE06, relaxed": 4.8}}}